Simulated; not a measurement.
{"series": "Wet etching by Cl⁻, with 3 further water molecules: M(OH)₂(H₂O)–NHM(OH)₂(H₂O)", "what_changes": "the element M", "about": "These values are gathered from the members' own records, and the series may have further members that aren't given here. A pair of members is compared in the methods that have both. The methods disagree on it if two put it in opposite orders, each by more than any stated margin, and it's otherwise too close to tell if one is within that margin. Signs are counted likewise. A percentage is null where the mean size is within the margin. Agreement between methods doesn't show that they're right.", "quantities": [{"quantity": "the free-energy barrier at 25 °C, in kJ/mol, as the largest rise from the separate reactants, their complex or an intermediate", "methods_and_checks": ["Each cluster is a free molecule, whose name gives the bond that breaks after a dash, or as atoms 1 and 2 of its SMILES, and one step's rate isn't a film's etch rate. The functionals' values are def2-TZVPD single points by PySCF 2.15.1, in SMD water unless another continuum is named, on B3LYP-D4's structures, which a learned potential proposed, and with B3LYP-D4's vibrations. Any CCSD(T) is Psi4 1.11's DLPNO, with MP2's correction to the basis limit and ωB97M-V's solvation. The separate reactants are the cluster alone, and the etchant with its waters, each at 1 mol/L but for water, which is pure. Every method's barrier is along the path whose top is the lowest found by ωB97M-V, though it may start from a minimum beside that path, and every method's highest free energy is on that same path, which needn't be the lowest by the other methods. These calculations missed their check against measurements. ωB97M-V's barriers are 13 kJ/mol (17%) off on average for molecules in water, and order 49 of 53 clearly different pairs rightly, but its differences are about as far off as the measured ones are large. Against films' etch rates it's 27 kJ/mol (30%) off for Si, Ge and their compounds, and 44 (54%) too low for metals' oxides. It orders only 24 of 35 clear pairs of films rightly, and wrongly makes nitride faster than silica in dilute HF, and Ge slower than Si in H₂O₂.", "A metal starts with at most four neighbours here, fewer than it has in many solids, and so may react far more easily than its film. Its levels include its uptake of water, which is taken to be fast, so they aren't like for like with a nonmetal's. It can take up only the case's own few waters, which it shares with any second metal, so it may still have too few."], "members": [{"member": "Al(OH)₂(H₂O)–NHAl(OH)₂(H₂O)", "note": "Binding first. The cluster's form has NH₂(Al)(Al) and OH(Al) in place of the named form's NH(Al)(Al) and OH₂(Al), since none was found that is clearly lower by ωB97M-V.", "ωB97M-V": 64.0, "PBE0-D3(BJ)": 61.1, "r²SCAN-D4": 55.4, "LC-ωPBE-D3(BJ)": 69.7, "ωB97M-V in C-PCM": 43.6}, {"member": "Ga(OH)₂(H₂O)–NHGa(OH)₂(H₂O)", "note": "Binding first. The cluster's form has NH₂(Ga)(Ga) and OH(Ga) in place of the named form's NH(Ga)(Ga) and OH₂(Ga), since none was found that is clearly lower by ωB97M-V.", "ωB97M-V": 53.3, "PBE0-D3(BJ)": 56.9, "r²SCAN-D4": 52.7, "LC-ωPBE-D3(BJ)": 60.8, "ωB97M-V in C-PCM": 46.1}], "agreement": {"margin": 4.0, "all methods": {"on_each_member's_sign": {"agree": 2, "disagree": 0}, "on_each_pair's_order": {"agree": 0, "disagree": 0, "too_close_to_tell": 1}}, "PBE0-D3(BJ) against ωB97M-V": {"on_each_member's_sign": {"agree": 2, "disagree": 0}, "on_each_pair's_order": {"agree": 1, "disagree": 0}, "mean_difference": 0.35, "mean_absolute_difference_as_percent_of_the_mean_size": 5.5, "mean_absolute_difference_in_changes_between_members_as_percent_of_their_mean_size": 60.7}, "r²SCAN-D4 against ωB97M-V": {"on_each_member's_sign": {"agree": 2, "disagree": 0}, "on_each_pair's_order": {"agree": 0, "disagree": 0, "too_close_to_tell": 1}, "mean_difference": -4.6, "mean_absolute_difference_as_percent_of_the_mean_size": 7.8, "mean_absolute_difference_in_changes_between_members_as_percent_of_their_mean_size": 74.8}, "LC-ωPBE-D3(BJ) against ωB97M-V": {"on_each_member's_sign": {"agree": 2, "disagree": 0}, "on_each_pair's_order": {"agree": 1, "disagree": 0}, "mean_difference": 6.6, "mean_absolute_difference_as_percent_of_the_mean_size": 11.3, "mean_absolute_difference_in_changes_between_members_as_percent_of_their_mean_size": 16.8}, "ωB97M-V in C-PCM against ωB97M-V": {"on_each_member's_sign": {"agree": 2, "disagree": 0}, "on_each_pair's_order": {"agree": 0, "disagree": 0, "too_close_to_tell": 1}, "mean_difference": -13.8, "mean_absolute_difference_as_percent_of_the_mean_size": 23.5, "mean_absolute_difference_in_changes_between_members_as_percent_of_their_mean_size": 123.4}}}, {"quantity": "the path's highest free energy above the separate reactants at 25 °C, in kJ/mol", "methods_and_checks": ["Each cluster is a free molecule, whose name gives the bond that breaks after a dash, or as atoms 1 and 2 of its SMILES, and one step's rate isn't a film's etch rate. The functionals' values are def2-TZVPD single points by PySCF 2.15.1, in SMD water unless another continuum is named, on B3LYP-D4's structures, which a learned potential proposed, and with B3LYP-D4's vibrations. Any CCSD(T) is Psi4 1.11's DLPNO, with MP2's correction to the basis limit and ωB97M-V's solvation. The separate reactants are the cluster alone, and the etchant with its waters, each at 1 mol/L but for water, which is pure. Every method's barrier is along the path whose top is the lowest found by ωB97M-V, though it may start from a minimum beside that path, and every method's highest free energy is on that same path, which needn't be the lowest by the other methods. These calculations missed their check against measurements. ωB97M-V's barriers are 13 kJ/mol (17%) off on average for molecules in water, and order 49 of 53 clearly different pairs rightly, but its differences are about as far off as the measured ones are large. Against films' etch rates it's 27 kJ/mol (30%) off for Si, Ge and their compounds, and 44 (54%) too low for metals' oxides. It orders only 24 of 35 clear pairs of films rightly, and wrongly makes nitride faster than silica in dilute HF, and Ge slower than Si in H₂O₂.", "A metal starts with at most four neighbours here, fewer than it has in many solids, and so may react far more easily than its film. Its levels include its uptake of water, which is taken to be fast, so they aren't like for like with a nonmetal's. It can take up only the case's own few waters, which it shares with any second metal, so it may still have too few."], "members": [{"member": "Al(OH)₂(H₂O)–NHAl(OH)₂(H₂O)", "ωB97M-V": 64.0, "PBE0-D3(BJ)": 61.1, "r²SCAN-D4": 55.2, "LC-ωPBE-D3(BJ)": 69.7, "ωB97M-V in C-PCM": 43.6}, {"member": "Ga(OH)₂(H₂O)–NHGa(OH)₂(H₂O)", "ωB97M-V": 53.1, "PBE0-D3(BJ)": 49.8, "r²SCAN-D4": 43.5, "LC-ωPBE-D3(BJ)": 60.8, "ωB97M-V in C-PCM": 36.3}], "agreement": {"margin": 4.0, "all methods": {"on_each_member's_sign": {"agree": 2, "disagree": 0}, "on_each_pair's_order": {"agree": 1, "disagree": 0}}, "PBE0-D3(BJ) against ωB97M-V": {"on_each_member's_sign": {"agree": 2, "disagree": 0}, "on_each_pair's_order": {"agree": 1, "disagree": 0}, "mean_difference": -3.1, "mean_absolute_difference_as_percent_of_the_mean_size": 5.3, "mean_absolute_difference_in_changes_between_members_as_percent_of_their_mean_size": 3.7}, "r²SCAN-D4 against ωB97M-V": {"on_each_member's_sign": {"agree": 2, "disagree": 0}, "on_each_pair's_order": {"agree": 1, "disagree": 0}, "mean_difference": -9.2, "mean_absolute_difference_as_percent_of_the_mean_size": 15.7, "mean_absolute_difference_in_changes_between_members_as_percent_of_their_mean_size": 7.3}, "LC-ωPBE-D3(BJ) against ωB97M-V": {"on_each_member's_sign": {"agree": 2, "disagree": 0}, "on_each_pair's_order": {"agree": 1, "disagree": 0}, "mean_difference": 6.7, "mean_absolute_difference_as_percent_of_the_mean_size": 11.4, "mean_absolute_difference_in_changes_between_members_as_percent_of_their_mean_size": 18.3}, "ωB97M-V in C-PCM against ωB97M-V": {"on_each_member's_sign": {"agree": 2, "disagree": 0}, "on_each_pair's_order": {"agree": 1, "disagree": 0}, "mean_difference": -18.6, "mean_absolute_difference_as_percent_of_the_mean_size": 31.8, "mean_absolute_difference_in_changes_between_members_as_percent_of_their_mean_size": 33.0}}}]}